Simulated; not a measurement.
{"formula": "YBO2Te", "space_group": "Cmc2_1", "property": "lattice thermal conductivity", "of": {"temperature_K": 300}, "method": {"name": "the phonons' Boltzmann equation with three-phonon, four-phonon and isotope scattering, and wave-like tunnelling between branches, on forces from r²SCAN", "program": "The DFT code, and phono3py 4.13, with our own scripts for the force constants, the four-phonon rates and the isotopes' scattering", "known_error": "In our test of r²SCAN near 300 K on 44 crystals that are bonded in three dimensions, it lay typically 13% above single crystals' measured values and 50% above polycrystals', and one in ten was off by a factor of 2. Our first tests had four-phonon rates from the quartic constants alone. With this record's method, on r²SCAN's or r²SCAN+rVV10's forces from the DFT code, 68 crystals' conductivities near 300 K lay a median of 12% above their measured values, and missed them by a factor of 1.3 on average. Most of those have no molecular ion."}, "notes": ["The crystal is taken as perfectly ordered, and any mixing of its elements on one kind of site, as in a solid solution, would usually lower the conductivity, and greatly if their masses differ widely.", "The conductivity is a mean over directions, for the perfect lattice as it is at 0 K, whether or not that survives to this temperature.", "The force constants were fitted to the forces in 142 randomly displaced supercells, with Born charges found by perturbation theory with r²SCAN.", "The strongest bonds set the cubic forces' share, which says little of a loosely held atom.", "The carriers' medians are weighted by the heat that each mode carries, and that of the free path needn't be the product of the other two. These medians follow whichever modes still carry the heat, so more scattering can raise them.", "The carriers' speed along a direction is only its part that way, and the figures that name no direction are of the mean.", "Branches are counted from the lowest at each wavevector.", "The phonons' mesh has 990 wavevectors, and a listed mode's share of the heat is that of all its equivalent wavevectors together. The modes nearest Γ also stand for the longer waves that the mesh misses, so their shares, and those of the lowest frequencies, depend on the mesh.", "Tunnelling between branches is in the conductivity, and is left out of the shares of the heat and of the medians.", "The grains' walls are taken to scatter every phonon. The values by axis within one grain include tunnelling.", "Wavevectors q are in the reciprocal axes of the conventional cell. After ≡ comes the shortest equivalent one.", "The values leave out spin–orbit coupling.", "The remaining notes are on the crystal's structure and ground state.", "The gap in r²SCAN is typically 20 to 30% too narrow, by our tests."], "caution": "Some of these results are doubtful; see the notes after them.", "values": {"conductivity_W_per_m_K": 6.6, "conductivity_by_axis_W_per_m_K": {"a": 6.2, "b": 2.2, "c": 11}, "isotopically_pure_conductivity_W_per_m_K": 6.7, "conductivity_in_100_nm_grains_W_per_m_K": 4.8, "conductivity_by_axis_within_one_100_nm_grain_W_per_m_K": {"a": 4.2, "b": 1.3, "c": 8.9}, "frequency_below_which_heat_is_carried_in_100_nm_grains_cm-1": {"50%": 83, "90%": 651}, "percent_of_heat_by_the_lowest_three_branches_in_100_nm_grains": 46, "lattice_thermal_diffusivity_mm2_per_s": 4.8, "isochoric_heat_capacity_MJ_per_m3_K": 1.38, "heat_carriers": {"median_free_path_nm": null, "median_speed_km_per_s": 2.8, "median_lifetime_ps": null, "percent_of_heat_capacity_that_carries_half_the_heat": null}, "heat_carriers_along_the_best_direction": {"median_speed_km_per_s": 2.9, "median_lifetime_ps": null, "percent_of_heat_capacity_that_carries_half_the_heat": null}, "heat_carriers_along_the_worst_direction": {"median_speed_km_per_s": 1.9, "median_lifetime_ps": null, "percent_of_heat_capacity_that_carries_half_the_heat": null}, "frequency_below_which_heat_is_carried_cm-1": {"50%": 57, "90%": 613}, "percent_of_heat_by_frequency_cm-1": {"0 to 100": 66, "100 to 200": 12, "200 to 300": 3, "300 to 400": 1, "400 to 500": 5, "500 to 600": 1, "600 to 700": 7, "over 700": 5}, "percent_of_heat_by_branch": {"1": 26, "2": 22, "3": 11, "4": 2, "5": 3, "6": 4, "7 to 30": 33}, "modes_that_carry_the_most_heat": [{"branch": 2, "at": "q = (1/11, 0, 0)", "equivalent_wavevectors": 2, "frequency_cm-1": 9, "speed_km_per_s": 1.9, "lifetime_ps": null, "percent_of_heat": null}, {"branch": 1, "at": "q = (0, 0, 1/15)", "equivalent_wavevectors": 2, "frequency_cm-1": 10, "speed_km_per_s": 2.0, "lifetime_ps": null, "percent_of_heat": null}, {"branch": 1, "at": "q = (1/11, 1/3, 1/15)", "equivalent_wavevectors": 8, "frequency_cm-1": 24, "speed_km_per_s": 2.5, "lifetime_ps": null, "percent_of_heat": null}, {"branch": 3, "at": "q = (0, 1/3, 0)", "equivalent_wavevectors": 2, "frequency_cm-1": 24, "speed_km_per_s": 3.5, "lifetime_ps": null, "percent_of_heat": null}, {"branch": 2, "at": "q = (1/11, 1/3, 1/15)", "equivalent_wavevectors": 8, "frequency_cm-1": 28, "speed_km_per_s": 4.4, "lifetime_ps": null, "percent_of_heat": null}, {"branch": 3, "at": "q = (1/11, 1/3, 1/15)", "equivalent_wavevectors": 8, "frequency_cm-1": 41, "speed_km_per_s": 4.4, "lifetime_ps": null, "percent_of_heat": null}, {"branch": 1, "at": "q = (1/11, 0, 1/15)", "equivalent_wavevectors": 4, "frequency_cm-1": 17, "speed_km_per_s": 3.0, "lifetime_ps": null, "percent_of_heat": null}, {"branch": 3, "at": "q = (1/11, 0, 1/15)", "equivalent_wavevectors": 4, "frequency_cm-1": 34, "speed_km_per_s": 4.9, "lifetime_ps": null, "percent_of_heat": null}], "heat_capacity_weighted_anharmonic_linewidth_percent_of_frequency": 1.5, "cubic_forces_at_classical_thermal_displacements_percent_of_harmonic": 14, "four_phonon_percent_of_heat_carrying_phonons_scattering": 9, "tunnelling_percent_of_conductivity": 2}, "structure": {"cell": {"a": 6.101, "b": 16.483, "c": 4.229}, "sites": [["Y", "4a", 0, 0.1783, 0], ["B", "4a", 0, 0.0403, 0.4151], ["O", "4a", 0, 0.0308, 0.0871], ["O", "4a", 0, 0.1164, 0.5153], ["Te", "4a", 0, 0.3227, 0.5057]], "relaxed_in": "r²SCAN", "starting_structure": "a guess, made by putting other elements into another crystal's structure, and relaxing or resizing it with learned potentials"}, "ground_state": {"method": "r²SCAN", "program": "dft", "energy_above_hull_meV_per_atom": 0, "magnetic_order": "none"}, "notes_on_the_results": {"notes": ["The isotopes' scattering is by Tamura's formula, with each atom's density of modes from our own sum over 33,333 wavevectors, in place of phono3py's widths.", "The four-phonon rates are our own sum of the golden rule. Beside the quartic constants, their amplitude has the cubic ones in second order, which cancel much of the quartic term where stiff bonds swing.", "Resonances, which the three-phonon rates already count, are subtracted from the four-phonon ones, and a rate that then falls below zero is set to zero.", "The conductivity along b may not be converged, since the mesh of phonons has no more wavevectors along b than the coarser one that checks it.", "In a piezoelectric crystal single modes' lifetimes are sensitive to the dynamical quadrupoles, which are left out. So the listed modes have no lifetimes or shares of the heat, and only the speed is given for the carriers.", "The conductivity would be 13% higher without four-phonon scattering, and 4% lower in the relaxation-time approximation.", "Our own correction for the longest sound waves, which phono3py's mesh samples poorly, gives 7% of the conductivity.", "By the fitted force constants, the lowest optical mode at Γ is 67 cm⁻¹, moving the atoms mostly along c, with 95% of its kinetic energy on Te; and the lowest mode of the waves that double the cell, at the zone-boundary point q = (1, 0, 0) ≡ (0, 1, 0), is 7 cm⁻¹, moving the atoms mostly along a, with 53% of its kinetic energy on Te and 40% on Y. Under 40 cm⁻¹ the fit can be off by tens of cm⁻¹, and can hide a weak instability. A mode can be low because its atoms are heavy, so these shares needn't show which atom is held most loosely.", "In its harmonic spectrum, by frozen waves, a mode at Γ or on the zone's boundary is too soft, beside the calculation's noise, to be sure of its frequency or that it's real."]}, "run_times": {"this_property": ["Drawing of randomly displaced supercells: 2 s on 4 vCPUs (AMD EPYC).", "r²SCAN single point, 106 runs: from 6 s (40 atoms, 8 k-points) to 23 s (50 atoms, 12 k-points) on 16 vCPUs, summing to 19 min.", "r²SCAN single point, 40 runs: from 15 s (30 atoms, 8 k-points) to 27 s (30 atoms, 12 k-points) on 4 vCPUs (AMD EPYC), summing to 13 min.", "r²SCAN DFPT permittivity and Born charges with their ground state (10 atoms, 80 k-points, further k-points of its own for the field's response): 26 s on 16 vCPUs (AMD EPYC).", "phono3py and our own script, phonon Boltzmann transport with three-phonon scattering and randomly sampled four-phonon processes, after a fit of force constants to given forces (10 atoms, 990 three-phonon q-points): 19 min on 16 vCPUs (AMD EPYC).", "Together these used 11 vCPU-hours."]}}